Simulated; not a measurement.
{"material": "Fm-3m ScSe(100) on P4₂/nmc ZrO₂(001)", "family": "metals on semiconductors and insulators", "design": {"substrate": "ZrO2 P4_2/nmc", "film": "ScSe", "fit": 1}, "method": "One abrupt interface between two stoichiometric slabs in vacuum, at 0 K, with the film strained to the substrate. Indices are on the axes of each space group's standard setting. Each crystal was relaxed beforehand in r²SCAN+rVV10 in VASP. The learned potential PET-MAD ranked its faces and endings, and with D3 chose the arrangement, and but for magnetic metals and some other magnets set the film's thinning and inner displacements and each slab's far face, which DFT holds as they are. r²SCAN+rVV10 in our DFT code (PAW, 480 eV, dipole correction) relaxed up to 6 Å on each side of the interface, and the same atoms of each slab alone, for up to three pairs of endings. The values are those of the pair with the highest work of separation less the cost of its two cuts, which is the potential's less what the bare slabs gain in DFT. Band edges are those of the unstrained bulk crystals in HSE06, plus any spin–orbit shift from r²SCAN in VASP, lined up by the atoms' potentials in each slab's middle, and followed to the interface along any field there.", "check_against_measurements": {"summary": "The barriers were compared with published measurements on 249 pairs, whatever face was measured and with a pair's two barriers related by its measured gap, and were 0.45 eV off for electrons and 0.53 for holes (root mean square), with the largest misses on wide gaps. Their differences between two substrates under one metal beat predicting none, though for electrons only narrowly without the gaps of over 5 eV, but those between two metals on one substrate didn't: they were 0.44 eV off against 0.38, though 70% of those measured at 0.2 eV or more had the right sign. The works were compared with those of 62 pairs, mostly from liquid drops on ceramics or glass and then raised by 28% (the median by which the solid metals' calculated surface energies exceed their liquids' measured surface tensions), and were 0.76 J/m² too high on average, most of all on nitrides, SiC and diamond, and their differences were worse than predicting none (1.04 against 0.54 J/m²). The dipole is unchecked. Where two metals' barriers were calculated to differ by 0.65 eV or more, the measured difference was typically a third of that, so a ranking of metals is the calculation's, and may not hold in real contacts. The 25 electron barriers that were calculated at 0.6 eV or less, with 1.5 eV or more for holes, were 0.5 eV too low on average. About a fifth of the library was added after this comparison: most of its magnets, ordered alloys and semimetals, every crystal of over 24 atoms, and those with Pr, Nd or a noble gas. Eleven electron barriers with those metals, seven of them Cr's, were then 0.77 eV off, or 0.43 without Cr on BN, which was 2.2 eV too low. Three more were stopped unfinished.", "properties": {"electron barrier": {"bar": "missed, with an error in a change of substrate of 0.63 eV, against a bar of 0.40 and 1.31 for predicting no change", "least_change_taken_as_resolved": "0.65 eV"}, "hole barrier": {"bar": "missed, with an error in a change of substrate of 0.80 eV, against a bar of 0.40 and 1.71 for predicting no change", "least_change_taken_as_resolved": "0.8 eV"}}, "failed": {"a barrier's change between two metals on one substrate": "an error of 0.44 eV, against a bar of 0.40 and 0.38 for predicting no change", "work of separation": "an error in a change of 1.04 J/m², against a bar of 0.45 and 0.54 for predicting no change"}}, "known_limit": "Against measurements of liquid metals on crystals with a gap, this method's works of separation did worse than predicting no change. They are those of ideal, clean faces, and can be many times the measured ones, above all on diamond, SiC and nitrides.", "warnings": ["Nothing tests how far the two crystals would react in time, or whether this interface could be grown. Other faces, endings or oxygen contents can give very different values."], "caution": "Some of these results are doubtful; see the notes after them.", "substrate": {"formula": "ZrO2", "space_group": "P4_2/nmc", "lattice_lengths_A": [3.596, 3.596, 5.201], "face": "(001)", "cells_in_the_ending": 1, "outer_planes_before_relaxing": "O, Zr at 1.0 Å, O at 2.1 Å, O at 2.6 Å", "on_the_relaxed_bare_face": "each element's outermost atom lies at a depth of 0.0 Å for O and 0.9 Å for Zr", "hse06_gap_eV": 5.69, "r2scan_rvv10_gap_without_spin_orbit_coupling_eV": 4.58, "spin_orbit_coupling_included": true, "bare_ionisation_energy_eV": 8.9, "bare_electron_affinity_eV": 3.2}, "film": {"formula": "ScSe", "space_group": "Fm-3m", "lattice_lengths_A": [5.454, 5.454, 5.454], "face": "(100)", "cells_in_the_ending": 1, "outer_planes_before_relaxing": "ScSe, ScSe at 2.7 Å", "on_the_relaxed_bare_face": "each element's outermost atom lies at a depth of 0.0 Å for Se and 0.4 Å for Sc", "note": "The lattice lengths are the unstrained crystal's, and the bare levels the strained film's.", "bare_work_function_eV": 2.89}, "fit": "4 cells of ScSe(100) on 5 of ZrO₂(001), with [01-1] along [120], in 64.7 Å² and 145 atoms; the film is strained by +4.2% and +4.2% in the plane and −1.2% along its normal", "values": {"electron_barrier_eV": 0.82, "hole_barrier_eV": 4.87, "work_of_separation_J_per_m2": 1.27, "shortest_distance_across_A": 1.99, "interface_dipole_eV": -1.13}, "standard_errors": {}, "definitions": {"electron_barrier_eV": "The substrate's conduction edge less the Fermi level.", "hole_barrier_eV": "The Fermi level less the substrate's valence edge.", "work_of_separation_J_per_m2": "The energy to part the interface into two relaxed slabs, with the film still strained.", "shortest_distance_across_A": "The shortest distance between an atom of the substrate and one of the film.", "interface_dipole_eV": "How far joining raises the film's levels against the substrate's, from where a common vacuum level puts them."}, "search": ["the learned potential PET-MAD, with D3's dispersion, relaxed 32 placings, and has a work of separation of 1.34 J/m² for this one", "ZrO₂ ends, before relaxing and in one cell of its face, in O, Zr at 1.0 Å, O at 2.1 Å, O at 2.6 Å", "ScSe ends, before relaxing and in one cell of its face, in ScSe, ScSe at 2.7 Å"], "other_endings": [], "bonding": "shortest distance across 1.99 Å (Sc–O, the film's atom first); contacts within 1.17 times their covalent radii and 0.7 Å of both atoms' shortest: Sc–O 7.7 per nm² at 1.99–2.07 Å, Se–Zr 1.5 per nm² at 2.86 Å", "structure": {"cell_A": [[3.596, 7.192, 0.0], [-7.192, 3.596, 0.0], [0.0, 0.0, 44.8]], "symbols": "O Zr O O Zr O O Zr O O Zr O O Zr O O Zr O O Zr O O Zr O O Zr O O Zr O O Zr O O Zr O O Zr O O Zr O O Zr O O Zr O O Zr O O Zr O O Zr O O Zr O O Zr O O Zr O O Zr O O Zr O O Zr O O Zr O O Zr O O Zr O O Zr O O Zr O O Zr O O Zr O O Zr O O Zr O O Zr O Sc Se Sc Se Sc Se Sc Se Sc Se Sc Se Sc Se Sc Se Sc Se Sc Se Sc Se Sc Se Sc Se Sc Se Sc Se Sc Se Sc Se Sc Se Sc Se Sc Se", "substrate_atoms": 105, "positions_from_the_learned_potential_A": [[-1.82, 3.6, 7.02], [-1.81, 5.4, 7.97], [-3.61, 5.4, 8.91], [-1.81, 3.6, 9.64], [-3.61, 3.6, 10.61], [-3.6, 5.4, 11.62], [-1.8, 3.6, 12.22], [-1.8, 5.39, 13.23], [-3.6, 5.39, 14.27], [-1.8, 3.6, 14.79], [-3.6, 3.6, 15.83], [-3.6, 5.39, 16.87], [-1.8, 3.6, 17.39], [-1.8, 5.39, 18.43], [-3.58, 5.38, 19.5], [-1.81, 3.56, 20.06], [-3.6, 3.61, 20.99], [-3.82, 5.4, 22.06], [-1.89, 3.72, 22.71], [-1.98, 5.6, 23.51], [-3.78, 5.93, 24.51], [-1.82, 7.2, 7.02], [-1.81, 9.0, 7.97], [-3.61, 9.0, 8.91], [-1.81, 7.2, 9.64], [-3.61, 7.19, 10.61], [-3.6, 8.99, 11.62], [-1.8, 7.19, 12.22], [-1.8, 8.99, 13.23], [-3.6, 8.99, 14.27], [-1.8, 7.19, 14.79], [-3.6, 7.19, 15.83], [-3.6, 8.99, 16.87], [-1.8, 7.19, 17.39], [-1.8, 8.99, 18.43], [-3.59, 8.96, 19.51], [-1.78, 7.19, 20.03], [-3.57, 7.23, 21.0], [-4.18, 8.94, 21.96], [-2.03, 7.42, 22.69], [-1.59, 9.16, 24.02], [-3.8, 8.71, 24.66], [-5.41, 3.6, 7.02], [-5.41, 5.4, 7.97], [-0.02, 1.81, 8.91], [-5.41, 3.6, 9.64], [3.58, 7.19, 10.61], [-0.01, 1.8, 11.62], [-5.4, 3.6, 12.22], [-5.39, 5.39, 13.23], [0.0, 1.8, 14.27], [-5.39, 3.6, 14.79], [0.0, 0.0, 15.83], [0.0, 1.8, 16.87], [-5.39, 3.6, 17.39], [-5.39, 5.39, 18.43], [-0.01, 1.73, 19.48], [-5.4, 3.57, 20.01], [-3.6, 10.72, 20.98], [-0.12, 1.75, 22.02], [-5.67, 3.38, 22.61], [-5.54, 5.21, 23.51], [-0.15, 1.47, 24.69], [1.78, 3.6, 7.02], [1.78, 5.4, 7.97], [-0.02, 5.4, 8.91], [1.78, 3.6, 9.64], [-0.02, 3.6, 10.61], [-0.01, 5.4, 11.62], [1.8, 3.6, 12.22], [1.8, 5.39, 13.23], [0.0, 5.39, 14.27], [-5.39, 7.19, 14.79], [0.0, 3.6, 15.83], [0.0, 5.39, 16.87], [-5.39, 7.19, 17.39], [1.8, 5.39, 18.43], [0.0, 5.31, 19.5], [-5.41, 7.12, 20.1], [-0.01, 3.68, 21.06], [-0.24, 5.52, 22.06], [1.25, 3.59, 22.97], [1.67, 5.4, 23.62], [-0.32, 5.65, 24.74], [1.78, 7.2, 7.02], [-1.81, 1.8, 7.97], [-3.61, 1.81, 8.91], [1.78, 7.2, 9.64], [-0.02, 7.19, 10.61], [-0.01, 8.99, 11.62], [1.8, 7.19, 12.22], [-1.8, 1.8, 13.23], [-3.6, 1.8, 14.27], [1.8, 7.19, 14.79], [0.0, 7.19, 15.83], [-3.6, 1.8, 16.87], [1.8, 7.19, 17.39], [-1.8, 1.8, 18.43], [-3.61, 1.81, 19.55], [1.74, 7.17, 20.04], [-0.0, 7.31, 21.07], [-3.63, 1.88, 22.19], [1.55, 7.23, 22.77], [-1.73, 1.86, 23.49], [-3.25, 2.04, 24.84], [-4.08, 7.62, 37.47], [-1.38, 8.52, 37.78], [-1.38, 8.52, 35.03], [-4.08, 7.62, 34.92], [-4.07, 7.62, 32.29], [-1.38, 8.52, 32.29], [-1.39, 8.53, 29.67], [-4.05, 7.63, 29.57], [-3.9, 7.18, 26.04], [-1.67, 8.39, 26.92], [-5.88, 4.02, 37.47], [-3.18, 4.92, 37.78], [-3.17, 4.92, 35.03], [-5.87, 4.02, 34.92], [-5.87, 4.03, 32.29], [-3.18, 4.93, 32.29], [-3.2, 4.93, 29.69], [-5.9, 4.03, 29.46], [-6.42, 4.17, 26.3], [-3.02, 4.76, 27.05], [-0.48, 5.82, 37.47], [2.22, 6.72, 37.78], [2.22, 6.72, 35.03], [-0.48, 5.82, 34.92], [-0.48, 5.83, 32.29], [2.22, 6.72, 32.29], [2.21, 6.72, 29.66], [-0.48, 5.82, 29.58], [-0.48, 5.74, 26.76], [1.95, 6.85, 26.94], [-2.28, 2.22, 37.47], [0.42, 3.12, 37.78], [0.42, 3.13, 35.03], [-2.28, 2.22, 34.92], [-2.28, 2.23, 32.29], [0.42, 3.13, 32.29], [0.52, 3.14, 29.65], [-2.28, 2.23, 29.56], [-2.8, 2.11, 26.84], [0.71, 3.28, 26.95]], "relaxed_positions_A": [[-1.82, 3.6, 7.02], [-1.81, 5.4, 7.97], [-3.61, 5.4, 8.91], [-1.81, 3.6, 9.64], [-3.61, 3.6, 10.61], [-3.6, 5.4, 11.62], [-1.8, 3.6, 12.22], [-1.8, 5.39, 13.23], [-3.6, 5.39, 14.27], [-1.8, 3.6, 14.79], [-3.6, 3.6, 15.83], [-3.6, 5.39, 16.87], [-1.8, 3.6, 17.39], [-1.8, 5.39, 18.43], [-3.59, 5.4, 19.45], [-1.82, 3.58, 20.06], [-3.62, 3.58, 21.03], [-3.74, 5.39, 22.01], [-1.77, 3.73, 22.78], [-1.92, 5.71, 23.58], [-3.84, 5.91, 24.44], [-1.82, 7.2, 7.02], [-1.81, 9.0, 7.97], [-3.61, 9.0, 8.91], [-1.81, 7.2, 9.64], [-3.61, 7.19, 10.61], [-3.6, 8.99, 11.62], [-1.8, 7.19, 12.22], [-1.8, 8.99, 13.23], [-3.6, 8.99, 14.27], [-1.8, 7.19, 14.79], [-3.6, 7.19, 15.83], [-3.6, 8.99, 16.87], [-1.8, 7.19, 17.39], [-1.8, 8.99, 18.43], [-3.58, 8.97, 19.45], [-1.77, 7.18, 19.98], [-3.55, 7.19, 20.99], [-4.09, 8.91, 21.91], [-1.92, 7.44, 22.59], [-1.54, 9.07, 24.16], [-3.71, 8.81, 24.63], [-5.41, 3.6, 7.02], [-5.41, 5.4, 7.97], [-0.02, 1.81, 8.91], [-5.41, 3.6, 9.64], [3.58, 7.19, 10.61], [-0.01, 1.8, 11.62], [-5.4, 3.6, 12.22], [-5.39, 5.39, 13.23], [0.0, 1.8, 14.27], [-5.39, 3.6, 14.79], [0.0, 0.0, 15.83], [0.0, 1.8, 16.87], [-5.39, 3.6, 17.39], [-5.39, 5.39, 18.43], [-0.02, 1.77, 19.43], [-5.4, 3.59, 19.99], [-3.62, 10.68, 21.02], [-0.05, 1.74, 21.99], [-5.54, 3.34, 22.59], [-5.51, 5.16, 23.49], [-0.04, 1.42, 24.66], [1.78, 3.6, 7.02], [1.78, 5.4, 7.97], [-0.02, 5.4, 8.91], [1.78, 3.6, 9.64], [-0.02, 3.6, 10.61], [-0.01, 5.4, 11.62], [1.8, 3.6, 12.22], [1.8, 5.39, 13.23], [0.0, 5.39, 14.27], [-5.39, 7.19, 14.79], [0.0, 3.6, 15.83], [0.0, 5.39, 16.87], [-5.39, 7.19, 17.39], [1.8, 5.39, 18.43], [0.0, 5.31, 19.45], [-5.41, 7.15, 20.06], [-0.0, 3.68, 21.07], [-0.13, 5.52, 22.03], [1.36, 3.57, 22.87], [1.72, 5.38, 23.6], [-0.11, 5.58, 24.67], [1.78, 7.2, 7.02], [-1.81, 1.8, 7.97], [-3.61, 1.81, 8.91], [1.78, 7.2, 9.64], [-0.02, 7.19, 10.61], [-0.01, 8.99, 11.62], [1.8, 7.19, 12.22], [-1.8, 1.8, 13.23], [-3.6, 1.8, 14.27], [1.8, 7.19, 14.79], [0.0, 7.19, 15.83], [-3.6, 1.8, 16.87], [1.8, 7.19, 17.39], [-1.8, 1.8, 18.43], [-3.61, 1.82, 19.5], [1.76, 7.18, 20.01], [0.0, 7.3, 21.08], [-3.48, 1.86, 22.16], [1.71, 7.21, 22.71], [-1.67, 1.86, 23.49], [-3.15, 2.05, 24.88], [-4.27, 7.75, 37.49], [-1.57, 8.65, 37.79], [-1.57, 8.65, 35.05], [-4.27, 7.75, 34.94], [-4.27, 7.75, 32.31], [-1.57, 8.65, 32.31], [-1.62, 8.69, 29.69], [-4.26, 7.74, 29.55], [-3.63, 7.21, 25.93], [-1.64, 8.76, 27.0], [-6.07, 4.15, 37.49], [-3.37, 5.05, 37.79], [-3.37, 5.05, 35.05], [-6.07, 4.15, 34.94], [-6.07, 4.16, 32.31], [-3.37, 5.06, 32.31], [-3.34, 5.07, 29.7], [-6.07, 4.19, 29.52], [-6.42, 4.21, 26.38], [-3.24, 4.85, 27.09], [-0.68, 5.95, 37.49], [2.02, 6.85, 37.79], [2.03, 6.85, 35.05], [-0.67, 5.95, 34.94], [-0.67, 5.96, 32.31], [2.02, 6.85, 32.31], [2.06, 6.8, 29.68], [-0.66, 5.99, 29.55], [-0.64, 5.98, 26.57], [1.89, 6.92, 26.99], [-2.47, 2.35, 37.49], [0.22, 3.25, 37.79], [0.23, 3.26, 35.05], [-2.47, 2.35, 34.94], [-2.47, 2.36, 32.31], [0.23, 3.26, 32.31], [0.26, 3.29, 29.64], [-2.46, 2.34, 29.61], [-2.57, 2.29, 26.86], [0.26, 3.3, 26.97]], "largest_force_eV_per_A": 0.064}, "notes_on_the_results": {"warnings": ["The joined cell has rearranged, moving an atom of Sc in ScSe by 1.3 Å, and another search could end elsewhere."]}, "run_times": ["structure search with the learned potential PET-MAD and D3 (145 atoms): 261 s on 16 vCPUs (Intel Xeon).", "r²SCAN+rVV10 potentials and edges of a bulk crystal in our DFT code (6 atoms): 4 s on 16 vCPUs (AMD EPYC).", "HSE06 band edges of a bulk crystal in our DFT code (6 atoms): 6 s on 16 vCPUs (AMD EPYC).", "r²SCAN+rVV10 relaxation of a slab in our DFT code, 3 runs (40 to 145 atoms): 42 to 1,762 s each on 16 vCPUs (Intel Xeon).", "r²SCAN+rVV10 single point of a slab in our DFT code, 3 runs (40 to 145 atoms): 21 to 306 s each on 16 vCPUs (AMD EPYC, Intel Xeon)."]}